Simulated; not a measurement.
{"reaction": "SiH3N(CH3)2 + SiCl(CH3)3 → SiH2ClN(CH3)2 + SiH(CH3)3", "what": "Exchange of ligands in the gas: H on Si changes places with Cl on the Si of SiCl(CH3)3.", "about": "One reaction of two uncharged molecules in the gas. The first is a precursor for atomic layer or chemical vapour deposition, a fragment of one or the product of its earlier exchanges, and the other a co-reactant, etchant, by-product or radical that it may meet. Such reactions run where doses overlap, and are only analogues of those on a surface. The reaction was listed by rule, so the same pair may react faster in another way, and its molecules may never have been made. Each is taken as a monomer, though some, such as BH3 and many of Al's, dimerise. Formulas show which atoms are joined, and no multiple bonds.", "method": {"program": "PySCF 2.15.1, in Gaussian basis sets with density fitting. Elements beyond Kr have scalar-relativistic core potentials, and lighter ones no relativity.", "search": "The learned potential OrbMol-v2 searched each molecule's shapes, conformers and spins. It sought the path from random guesses with the bonds half made, and by drawing the free molecules together, and followed each saddle down on both sides. Isomers of one complex are taken to interconvert freely.", "structures": "The lowest few forms of each molecule and the lowest path's saddles were relaxed in ωB97X-D3(BJ), in def2-TZVP with def2-SVP on C and H. So were that path's intermediates, and the reactants' complex and the deepest one where the potential binds them by over 34 kJ/mol, in one whole spin. That functional also gave the harmonic vibrations (by finite differences), the dipoles, the Mayer bond orders and the Hirshfeld charges, whose free atoms are spherical, spin-restricted Hartree–Fock ones.", "energies": "Single points on those structures in def2-TZVPD, with no counterpoise correction. ωB97M-V is the main method, and each molecule has the spin that is lowest in it. Open shells are unrestricted, and so is a singlet saddle, pair's complex or molecule with a partly filled d shell, where ωB97X-D3(BJ) finds that lower. Those states were tested for stability only in that functional, from which the others start. The d⁰ molecules of Cr, Ru and Os were tested too, unless a doubt says otherwise, but are taken as open shells only where all four functionals prefer that by 8 kJ/mol or more, since exact exchange favours it. Other singlet molecules are restricted and untested. r²SCAN has no exact exchange, and usually puts barriers too low. Spin–orbit coupling is left out, but for the levels of free O, OH and halogen atoms, which are from separate first-order PBE0 runs in our DFT code.", "CCSD(T)": "On restricted Hartree–Fock orbitals with a frozen core, in def2-TZVPP, plus MP2's change on going to def2-QZVPP. It isn't extrapolated to a complete basis. Transition metals' outer s and p shells, and the d shells of Ga to Br and In to I, are correlated in these valence bases with no counterpoise correction, which overbinds their saddles and complexes (by up to 26 kJ/mol, or 39%, in a few tests in MP2).", "thermal_terms": "Ideal gases at 1 bar, of rigid rotors with unscaled harmonic vibrations, each in one conformer. The entropy of modes under about 100 cm⁻¹ is damped by Grimme's formula. All the methods share these terms.", "rates": "Transition-state theory from the free reactants over each saddle, with Eckart's tunnelling. That is in series with their meeting, as hard spheres 5 Å across, and with the products' parting, by detailed balance with such a meeting (or for a single product, with its falling apart at kT/h). They're forward rates, in the limit of high pressure, with any complex in a steady state. An error of 10 kJ/mol changes one eightfold at 300 °C. The shared entropies' error can be tenfold too, and isn't in the spread."}, "known_errors": ["Against measurements on small molecules, ωB97M-V missed three of our five marks. Its reaction enthalpies are off by 7 kJ/mol on average (8%) in 27 cases with no transition metal, which passed, and by 20 (24%) in 14 with one, which missed. Its 16 rates of abstraction are off threefold on average, which passed. Its 12 other rates are off twentyfold, and their changes between like cases by 106%, which missed. The worst are its only two of transition metals: Ti(NMe2)4 with NH3 is ten million times too slow, for no known reason, and Fe(CO)4 with H2, which changes spin, 20,000 times too fast. Its 20 activation energies are off by 7 kJ/mol (42%), which missed. In that order CCSD(T), which lacks that Ti case, is off by 6%, 16%, elevenfold, eightfold and 21%. Four more cases have no calculated rate. Nearly all the rates are of silanes and germanes, and none is of Mo, W, Ru, Rh or Ir, nor of an exchange between centres, a silylation, an addition to an oxo or a transfer of O.", "In 47 random cases with a rate, most of them small, a separate search from other random starts gave one over ten times higher in 1 (2%), by 300,000 times, and over ten times lower in 2.", "DFT refines only the potential's lowest saddle for a stage, unless that fails. "], "molecules": {"SiH3N(CH3)2": {"spin": "singlet", "reacting_bonds": ["Si–H 1.49 Å, order 0.95"], "charges_e": ["Si +0.34"], "dipole_D": 1.06, "symmetry_number": 1}, "SiCl(CH3)3": {"spin": "singlet", "reacting_bonds": ["Si–Cl 2.08 Å, order 1.09"], "charges_e": ["Si +0.39"], "dipole_D": 2.32, "symmetry_number": 3}, "SiH2ClN(CH3)2": {"spin": "singlet", "reacting_bonds": ["Si–Cl 2.07 Å, order 1.11"], "charges_e": ["Si +0.36"], "dipole_D": 2.21, "symmetry_number": 1}, "SiH(CH3)3": {"spin": "singlet", "reacting_bonds": ["Si–H 1.49 Å, order 0.94"], "charges_e": ["Si +0.36"], "dipole_D": 0.64, "symmetry_number": 3}}, "reaction_enthalpy_at_298_K_kJ_mol": {"ωB97M-V": 1.5, "PW6B95-D3(BJ)": 0.1, "PBE0-D3(BJ)": 0.8, "r²SCAN-D4": 0.8, "CCSD(T)": -0.2, "range": "1.7 kJ/mol, of values near zero", "signs": "too near zero to tell"}, "of_which_zero_point_kJ_mol": 2.7, "reaction_entropy_at_298_K_J_mol_K": -5.0, "ωB97M-V_reaction_free_energy_at_1_bar_kJ_mol": {"100 °C": 3.7, "200 °C": 4.7, "300 °C": 5.8, "400 °C": 7.0}, "paths": [{"whole_spin": "singlet", "tries": 144, "path": "The lowest found. A lower one may exist.", "stages": [{"saddle_between": "the reactants' complex and the products' complex, by descents on the potential, whose saddle is like this one", "imaginary_mode_cm-1": "148i", "enthalpy_over_the_free_reactants_at_298_K_kJ_mol": {"ωB97M-V": 158.2, "PW6B95-D3(BJ)": 147.9, "PBE0-D3(BJ)": 146.2, "r²SCAN-D4": 149.0, "range": "12.0 kJ/mol, 8% of their mean size", "signs": "agree"}, "of_which_zero_point_kJ_mol": 6.4, "entropy_at_298_K_J_mol_K": -177.6, "parting": ["Si–H 1.58 Å, order 0.49", "Si–Cl 2.54 Å, order 0.47"], "forming": ["Si–Cl 2.58 Å, order 0.42", "Si–H 1.65 Å, order 0.43"], "other_bonds_between_the_two": ["Si–Si 2.96 Å, order 0.17"], "charge_on_the_first_reactants_atoms_e": 0.1, "structure_Å": "C 0.00 0.00 0.00; H 0.67 -0.75 0.46; H -1.04 -0.34 0.14; H 0.21 0.01 -1.09; N 0.19 1.30 0.61; C 1.54 1.80 0.50; H 1.63 2.79 0.99; H 1.87 1.91 -0.55; H 2.25 1.12 1.00; Si -1.14 2.37 0.87; H -0.56 3.42 1.71; H -1.32 2.84 -0.63; H -2.25 1.45 1.19; C -3.24 4.37 -2.26; H -3.04 4.66 -3.30; H -3.70 3.37 -2.27; H -3.96 5.06 -1.81; Si -1.65 4.32 -1.30; C -0.94 5.84 -0.49; H -0.34 6.40 -1.23; H -0.28 5.55 0.34; H -1.73 6.48 -0.08; C -0.33 3.78 -2.55; H 0.65 3.66 -2.07; H -0.59 2.83 -3.04; H -0.23 4.56 -3.33; Cl -3.08 4.06 0.78"}]}], "rates": {"°C": [100, 200, 300, 400], "log10_rate_constant_cm3_per_molecule_and_s": {"ωB97M-V": [-37.9, -33.2, -30.1, -27.9], "PW6B95-D3(BJ)": [-36.5, -32.1, -29.1, -27.1], "PBE0-D3(BJ)": [-36.3, -31.9, -29.0, -26.9], "r²SCAN-D4": [-36.7, -32.2, -29.2, -27.1], "range": [1.6, 1.3, 1.1, 1.0]}, "ωB97M-V_log10_chance_per_collision": [-28.5, -23.8, -20.7, -18.5], "ωB97M-V_limited_at_300_°C_by": "a saddle", "ωB97M-V_tunnelling_factor_at_the_highest_saddle": [1.0, 1.0, 1.0, 1.0]}, "run_times": ["search over shapes, conformers and spins, with the learned potential OrbMol-v2, 4 runs (13 to 14 atoms): 17 to 32 s each on 4 vCPUs (AMD EPYC, Intel Xeon).", "ωB97X-D3(BJ) relaxations and vibrations, and single points in four functionals, in PySCF, 2 runs (13 to 14 atoms): 213 to 245 s each on 4 vCPUs (AMD EPYC).", "ωB97X-D3(BJ) relaxations and vibrations, and single points in four functionals, in PySCF, 2 runs (13 to 14 atoms): 227 to 279 s each on 8 vCPUs (Intel Xeon).", "search for a reaction's path, with the learned potential OrbMol-v2, 2 runs (27 atoms): 1,108 to 1,204 s each on 16 vCPUs (AMD EPYC).", "ωB97X-D3(BJ) saddle search and vibrations, and single points in four functionals, in PySCF (27 atoms): 1,858 s on 16 vCPUs (AMD EPYC).", "CCSD(T) in a triple-zeta basis, and MP2 in that and a quadruple-zeta one, in PySCF, 3 runs (13 to 14 atoms): 349 to 1,126 s each on 8 vCPUs (AMD EPYC, Intel Xeon).", "CCSD(T) in a triple-zeta basis, and MP2 in that and a quadruple-zeta one, in PySCF (14 atoms): 504 s on 16 vCPUs (AMD EPYC)."]}